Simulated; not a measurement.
{"formula": "Zr2NiCu3Si4", "space_group": "P-4m2", "property": "orbital make-up of the electronic states", "method": {"name": "r²SCAN, with Löwdin's projections of the states", "program": "our DFT code", "known_error": "In our tests on 61 crystals, our DFT code and VASP agreed within 0.05 eV on a centre and 1 point on a share nine times in ten, but another choice of orbitals often changes a share by 10 to 60% of itself, and typically moves a centre by 0.1 eV, or by 0.3 for an early metal's d and 0.7 for a metal's p."}, "notes": ["Our DFT code projects the states on free atoms' orbitals, made orthogonal by Löwdin's method, and our own script averages over energy, so counts and shares are approximate.", "A shell's centre is the mean energy of the middle 80% of its filled states, over all its element's atoms, and its marks are the means around their 10% and 90% points. Its count includes its share of the bonds, so a formally empty shell has one too.", "Energies are from the Fermi level, and states are counted down to −12 eV, or −17 for Zr 4d and Si 3p. A shell may have gaps between its marks, so its centre is a mean and needn't be a level. Weight in a distant band can pull a mark far out, and the centre too.", "Densities of states are of both spins, and are converged to about 5%, except beside narrow peaks and in dips. Those at the Fermi level are averaged over about 0.1 eV, so beside a steep edge they take in its tail.", "The rest of the states lies in shells that aren't named, such as most elements' outer s, or in no orbital, as between the atoms. Most metals' empty p shells aren't projected on, so their neighbours' counts and shares take in part of that weight."], "values": {"filled_shells": {"Zr 4d": {"electrons_per_atom": 3.3, "centre_eV": -2.75, "lower_mark_eV": -7.4, "upper_mark_eV": -0.5}, "Ni 3d": {"electrons_per_atom": 8.9, "centre_eV": -2.47, "lower_mark_eV": -4.2, "upper_mark_eV": -1.1}, "Cu 3d": {"electrons_per_atom": 9.7, "centre_eV": -4.33, "lower_mark_eV": -5.5, "upper_mark_eV": -2.8}, "Si 3p": {"electrons_per_atom": 3.2, "centre_eV": -4.38, "lower_mark_eV": -7.7, "upper_mark_eV": -1.5}}, "states_at_the_fermi_level_per_eV_per_atom": 0.24, "mean_states_per_eV_per_atom_in_ranges_from_the_fermi_level": {"−1.5 to 0 eV": 0.41, "−0.3 to 0 eV": 0.29, "0 to 0.3 eV": 0.2, "0 to 1.5 eV": 0.3}, "shares_at_the_fermi_level_percent": {"Zr 4d": 48, "Si 3p": 21, "Ni 3d": 11, "Cu 3d": 7, "the rest": 12}, "states_at_the_fermi_level_per_eV_per_atom_of_its_element": {"Zr 4d": 0.57, "Ni 3d": 0.27, "Cu 3d": 0.059, "Si 3p": 0.13}}, "structure": {"cell": {"a": 3.744, "c": 10.022}, "sites": [["Zr", "2g", 0, 0.5, 0.2474], ["Ni", "1a", 0, 0, 0], ["Cu", "1b", 0.5, 0.5, 0], ["Cu", "1c", 0.5, 0.5, 0.5], ["Cu", "1d", 0, 0, 0.5], ["Si", "2g", 0, 0.5, 0.6405], ["Si", "2g", 0, 0.5, 0.87]], "relaxed_in": "r²SCAN", "starting_structure": "a guess, made by putting other elements into another crystal's structure, and relaxing or resizing it with learned potentials"}, "ground_state": {"method": "r²SCAN", "program": "our DFT code", "energy_above_hull_meV_per_atom": 0, "magnetic_order": "none"}, "notes_on_the_results": {"notes": ["Within 1.5 eV of the Fermi level the density of states, per eV and atom and averaged over about 0.1 eV, is highest (0.56) at +1.15 eV. Within 1.5 eV of the Fermi level it is lowest (0.11) at +0.55 eV."]}, "run_times": {"this_property": ["Our DFT code, r²SCAN single point with density of states (10 atoms, 400 k-points, 2,268-point k-mesh for the density of states): 34 s on 16 vCPUs (AMD EPYC)."]}}